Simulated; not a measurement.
{"material": "I4₁/amd YPO₄(100) on Fm-3m CaF₂(111)", "family": "junctions of semiconductors and insulators", "design": {"substrate": "CaF2", "film": "YPO4", "fit": 1}, "method": "One abrupt interface between two stoichiometric slabs in vacuum, at 0 K, with the film strained to the substrate. Indices are on the axes of each space group's standard setting. Each crystal was relaxed beforehand in r²SCAN+rVV10 in VASP. The learned potential PET-MAD ranked its faces and endings, and with D3 chose the arrangement, and but for magnetic metals and some other magnets set the film's thinning and inner displacements and each slab's far face, which DFT holds as they are. r²SCAN+rVV10 in our DFT code (PAW, 480 eV, dipole correction) relaxed up to 6 Å on each side of the interface, and the same atoms of each slab alone, for up to three pairs of endings. The values are those of the pair with the highest work of separation less the cost of its two cuts, which is the potential's less what the bare slabs gain in DFT. Band edges are those of the unstrained bulk crystals in HSE06, plus any spin–orbit shift from r²SCAN in VASP, lined up by the atoms' potentials in each slab's middle, and followed to the interface along any field there.", "check_against_measurements": {"summary": "The valence offsets were compared with published measurements on 103 pairs, whatever face was measured, and the conduction offsets on 40, many of them derived from measured gaps. They were 0.91 and 0.93 eV off (root mean square). Half of the valence offsets were within 0.38 eV, but 19 missed by over 1 eV, and the worst by 3.9 eV. Sorted afterwards, those with a face that is said to be made neutral by a partly filled plane, or with a warning of a field, did no better than predicting no change, and those with a gap of over 6 eV were about 1.2 eV off. The work and the dipole are unchecked. About a fifth of the library was added after this comparison: most of its magnets, ordered alloys and semimetals, every crystal of over 24 atoms, and those with Pr, Nd or a noble gas.", "properties": {"valence offset": {"bar": "missed, with a mean error in a change of 0.92 eV, against a bar of 0.35 and 1.76 for predicting no change", "least_change_taken_as_resolved": "0.95 eV"}, "conduction offset": {"bar": "missed, with a mean error in a change of 0.70 eV, against a bar of 0.35 and 1.42 for predicting no change", "least_change_taken_as_resolved": "0.95 eV"}}}, "known_limit": "Our DFT code often warns that a k-mesh, which is shifted off Γ, lacks the crystal's symmetry. For 107 bulk crystals with that warning, the HSE06 gaps were within 0.1 eV of VASP's. Its effect on the slabs is untested.", "warnings": ["Nothing tests how far the two crystals would react in time, or whether this interface could be grown. Other faces, endings or oxygen contents can give very different values."], "caution": "Some of these results are doubtful; see the notes after them.", "substrate": {"formula": "CaF2", "space_group": "Fm-3m", "lattice_lengths_A": [5.427, 5.427, 5.427], "face": "(111)", "cells_in_the_ending": 1, "outer_planes_before_relaxing": "F, Ca at 0.8 Å, F at 1.6 Å", "on_the_relaxed_bare_face": "each element's outermost atom lies at a depth of 0.0 Å for F and 0.8 Å for Ca", "hse06_gap_eV": 9.49, "r2scan_rvv10_gap_without_spin_orbit_coupling_eV": 7.94, "spin_orbit_coupling_included": false, "bare_ionisation_energy_eV": 9.65, "bare_electron_affinity_eV": 0.16}, "film": {"formula": "YPO4", "space_group": "I4_1/amd", "lattice_lengths_A": [6.861, 6.861, 6.022], "face": "(100)", "cells_in_the_ending": 1, "outer_planes_before_relaxing": "O₂, Y₂P₂O₄ at 1.2 Å, O₂ at 2.4 Å", "on_the_relaxed_bare_face": "each element's outermost atom lies at a depth of 0.0 Å for O, 1.1 Å for P and 1.3 Å for Y", "note": "The lattice lengths are the unstrained crystal's, and the bare levels the strained film's.", "hse06_gap_eV": 7.87, "r2scan_rvv10_gap_without_spin_orbit_coupling_eV": 6.61, "spin_orbit_coupling_included": true, "bare_ionisation_energy_eV": 9.03, "bare_electron_affinity_eV": 1.16}, "fit": "2 cells of YPO₄(100) on 6 of CaF₂(111), with [010] along [1-21], in 76.5 Å² and 252 atoms; the film is strained by −3.1% and −4.4% in the plane and +2.2% along its normal", "values": {"valence_offset_eV": 1.26, "conduction_offset_eV": -0.36, "work_of_separation_J_per_m2": 0.82, "shortest_distance_across_A": 2.19, "interface_dipole_eV": 0.64, "alignment": "straddling (type I), with the lower conduction edge in YPO₄ and the higher valence edge in YPO₄"}, "standard_errors": {}, "definitions": {"valence_offset_eV": "The film's valence edge less the substrate's.", "conduction_offset_eV": "The film's conduction edge less the substrate's.", "work_of_separation_J_per_m2": "The energy to part the interface into two relaxed slabs, with the film still strained.", "shortest_distance_across_A": "The shortest distance between an atom of the substrate and one of the film.", "interface_dipole_eV": "How far joining raises the film's levels against the substrate's, from where a common vacuum level puts them."}, "search": ["the learned potential PET-MAD, with D3's dispersion, relaxed 32 placings, and has a work of separation of 0.82 J/m² for this one", "CaF₂ ends, before relaxing and in one cell of its face, in F, Ca at 0.8 Å, F at 1.6 Å", "YPO₄ ends, before relaxing and in one cell of its face, in O₂, Y₂P₂O₄ at 1.2 Å, O₂ at 2.4 Å"], "other_endings": [], "bonding": "shortest distance across 2.19 Å (Y–F, the film's atom first); contacts within 1.17 times their covalent radii and 0.7 Å of both atoms' shortest: Y–F 5.2 per nm² at 2.19–2.28 Å, O–Ca 5.2 per nm² at 2.45–2.57 Å", "structure": {"cell_A": [[0.0, 6.647, 0.0], [-11.512, 0.0, 0.0], [0.0, 0.0, 51.84]], "symbols": "F Ca F F Ca F F Ca F F Ca F F Ca F F Ca F F Ca F F Ca F F Ca F F Ca F F Ca F F Ca F F Ca F F Ca F F Ca F F Ca F F Ca F F Ca F F Ca F F Ca F F Ca F F Ca F F Ca F F Ca F F Ca F F Ca F F Ca F F Ca F F Ca F F Ca F F Ca F F Ca F F Ca F F Ca F F Ca F F Ca F O O Y Y P P O O O O O O O O Y Y P P O O O O O O O O Y Y P P O O O O O O O O Y Y P P O O O O O O O O Y Y P P O O O O O O O O Y Y P P O O O O O O O O Y Y P P O O O O O O O O Y Y P P O O O O O O O O Y Y P P O O O O O O O O Y Y P P O O O O O O O O Y Y P P O O O O O O O O Y Y P P O O O O O O", "substrate_atoms": 108, "positions_from_the_learned_potential_A": [[-7.67, 0.0, 6.61], [-5.75, 1.11, 7.42], [-7.67, 2.22, 8.21], [-5.76, 1.11, 9.75], [-7.68, 2.21, 10.54], [-7.67, 6.64, 11.33], [-7.67, 2.22, 12.9], [-7.67, 0.0, 13.68], [-5.76, 1.11, 14.46], [-7.67, 0.0, 16.03], [-5.76, 1.11, 16.81], [-7.67, 2.22, 17.6], [-5.8, 1.09, 19.18], [-7.7, 2.24, 20.0], [-7.65, 6.52, 20.84], [-7.66, 3.05, 22.18], [-7.8, 6.46, 23.09], [-7.27, 1.65, 24.39], [-9.59, 3.33, 6.61], [-7.67, 4.43, 7.42], [-9.59, 5.54, 8.21], [-7.67, 4.43, 9.75], [-9.6, 5.54, 10.54], [-9.59, 3.32, 11.33], [-9.59, 5.54, 12.9], [-9.59, 3.32, 13.68], [-7.67, 4.43, 14.46], [-9.59, 3.32, 16.03], [-7.67, 4.43, 16.81], [-9.59, 5.54, 17.6], [-7.65, 4.42, 19.18], [-9.6, 5.52, 19.97], [-9.68, 3.32, 20.67], [-9.75, 5.28, 22.48], [-9.59, 3.19, 23.22], [-6.88, 4.7, 24.24], [-3.83, 0.0, 6.61], [-1.92, 1.11, 7.42], [-3.83, 2.22, 8.21], [-1.92, 1.11, 9.75], [-3.84, 2.21, 10.54], [-3.84, 6.64, 11.33], [-3.84, 2.22, 12.9], [-3.84, 0.0, 13.68], [-1.92, 1.11, 14.46], [-3.84, 0.0, 16.03], [-1.92, 1.11, 16.81], [-3.84, 2.22, 17.6], [-1.91, 1.12, 19.17], [-3.84, 2.17, 19.94], [-3.87, 6.59, 20.7], [-3.62, 2.01, 22.33], [-3.71, 6.6, 23.22], [-1.68, 1.32, 24.2], [-5.75, 3.33, 6.61], [-3.84, 4.43, 7.42], [-5.75, 5.54, 8.21], [-3.84, 4.43, 9.75], [-5.76, 5.54, 10.54], [-5.76, 3.32, 11.33], [-5.76, 5.54, 12.9], [-5.76, 3.32, 13.68], [-3.84, 4.43, 14.46], [-5.76, 3.32, 16.03], [-3.84, 4.43, 16.81], [-5.76, 5.54, 17.6], [-3.83, 4.41, 19.12], [-5.72, 5.51, 19.9], [-5.64, 3.31, 20.76], [-5.76, 0.54, 22.66], [-5.68, 2.88, 23.1], [-4.14, 4.48, 22.73], [-11.51, 0.0, 6.61], [-9.59, 1.11, 7.42], [-11.51, 2.22, 8.21], [-9.59, 1.11, 9.75], [-0.0, 2.21, 10.54], [-11.51, 6.64, 11.33], [-11.51, 2.22, 12.9], [0.0, 0.0, 13.68], [-9.59, 1.11, 14.46], [0.0, 0.0, 16.03], [-9.59, 1.11, 16.81], [-11.51, 2.22, 17.6], [-9.55, 1.08, 19.18], [-11.5, 2.25, 19.94], [-11.47, 0.08, 20.76], [-0.13, 2.49, 22.45], [-11.49, 0.13, 23.04], [-9.5, 1.09, 22.6], [-1.91, 3.33, 6.61], [-11.51, 4.43, 7.42], [-1.91, 5.54, 8.21], [-11.51, 4.43, 9.75], [-1.92, 5.54, 10.54], [-1.92, 3.32, 11.33], [-1.92, 5.54, 12.9], [-1.92, 3.32, 13.68], [-11.51, 4.43, 14.46], [-1.92, 3.32, 16.03], [-11.51, 4.43, 16.81], [-1.92, 5.54, 17.6], [-0.02, 4.48, 19.16], [-1.94, 5.57, 19.9], [-1.93, 3.37, 20.68], [-1.84, 5.75, 22.19], [-2.08, 3.51, 22.92], [-1.01, 4.96, 24.34], [-1.01, 4.94, 45.23], [-1.59, 1.61, 45.23], [-9.18, 1.62, 43.93], [-10.7, 4.94, 43.93], [-7.74, 4.94, 44.09], [-0.61, 1.62, 44.09], [-8.74, 3.77, 44.11], [-11.13, 2.79, 44.11], [-8.74, 6.12, 44.1], [-11.13, 0.44, 44.1], [-1.43, 1.62, 42.77], [-1.17, 4.93, 42.77], [-9.72, 1.62, 41.72], [-10.16, 4.93, 41.72], [-0.61, 4.94, 40.5], [-7.75, 1.62, 40.5], [-10.62, 1.62, 40.49], [-9.25, 4.94, 40.49], [-0.05, 0.42, 40.49], [-8.31, 6.14, 40.49], [-0.05, 2.81, 40.48], [-8.31, 3.75, 40.48], [-10.15, 4.94, 39.26], [-9.72, 1.61, 39.26], [-1.09, 4.95, 38.21], [-1.51, 1.61, 38.21], [-9.23, 1.62, 36.99], [-10.64, 4.94, 36.99], [-7.75, 4.94, 36.99], [-0.61, 1.62, 36.99], [-8.7, 3.75, 36.99], [-11.18, 2.81, 36.99], [-8.7, 6.13, 36.98], [-11.17, 0.43, 36.98], [-1.51, 1.62, 35.76], [-1.09, 4.94, 35.76], [-9.72, 1.62, 34.71], [-10.15, 4.93, 34.71], [-0.59, 4.94, 33.48], [-7.76, 1.62, 33.48], [-10.63, 1.62, 33.48], [-9.24, 4.94, 33.48], [-0.06, 0.43, 33.48], [-8.3, 6.13, 33.48], [-0.06, 2.81, 33.48], [-8.3, 3.75, 33.48], [-10.15, 4.94, 32.25], [-9.72, 1.61, 32.25], [-1.09, 4.95, 31.2], [-1.51, 1.61, 31.2], [-9.24, 1.62, 29.98], [-10.64, 4.94, 29.97], [-7.74, 4.95, 29.97], [-0.62, 1.61, 29.97], [-8.69, 3.76, 29.95], [-11.18, 2.81, 29.96], [-8.7, 6.14, 30.0], [-11.18, 0.42, 29.99], [-1.52, 1.59, 28.74], [-1.08, 4.91, 28.75], [-9.77, 1.53, 27.7], [-10.11, 5.07, 27.68], [-0.56, 4.93, 26.48], [-7.8, 1.64, 26.51], [-10.65, 1.63, 26.46], [-9.22, 4.93, 26.44], [-0.06, 0.42, 26.29], [-8.3, 6.14, 26.25], [-0.13, 2.79, 26.58], [-8.26, 3.77, 26.63], [-10.1, 4.75, 25.22], [-9.77, 1.78, 25.24], [-6.77, 4.94, 45.23], [-7.35, 1.61, 45.23], [-3.42, 1.62, 43.93], [-4.94, 4.94, 43.93], [-1.99, 4.94, 44.09], [-6.37, 1.62, 44.09], [-2.98, 3.77, 44.11], [-5.38, 2.79, 44.11], [-2.98, 6.12, 44.1], [-5.38, 0.44, 44.1], [-7.19, 1.62, 42.77], [-6.92, 4.93, 42.77], [-3.96, 1.62, 41.72], [-4.4, 4.93, 41.72], [-6.37, 4.94, 40.5], [-1.99, 1.62, 40.5], [-4.86, 1.62, 40.49], [-3.49, 4.94, 40.49], [-5.81, 0.42, 40.49], [-2.55, 6.14, 40.49], [-5.81, 2.81, 40.48], [-2.55, 3.75, 40.48], [-4.39, 4.94, 39.26], [-3.97, 1.61, 39.26], [-6.84, 4.95, 38.21], [-7.27, 1.61, 38.21], [-3.47, 1.62, 36.99], [-4.89, 4.94, 36.99], [-1.99, 4.94, 36.99], [-6.37, 1.62, 36.99], [-2.94, 3.75, 36.99], [-5.42, 2.81, 36.99], [-2.94, 6.13, 36.98], [-5.42, 0.43, 36.98], [-7.27, 1.62, 35.76], [-6.84, 4.94, 35.76], [-3.97, 1.62, 34.71], [-4.39, 4.93, 34.71], [-6.35, 4.94, 33.48], [-2.01, 1.62, 33.48], [-4.87, 1.62, 33.48], [-3.49, 4.94, 33.48], [-5.82, 0.43, 33.48], [-2.54, 6.13, 33.48], [-5.82, 2.81, 33.48], [-2.54, 3.75, 33.48], [-4.39, 4.94, 32.25], [-3.97, 1.61, 32.25], [-6.84, 4.95, 31.2], [-7.27, 1.61, 31.2], [-3.47, 1.62, 29.96], [-4.88, 4.94, 29.96], [-1.99, 4.93, 29.98], [-6.37, 1.62, 29.98], [-2.94, 3.74, 30.0], [-5.42, 2.81, 29.98], [-2.93, 6.13, 29.96], [-5.42, 0.43, 29.96], [-7.29, 1.63, 28.76], [-6.84, 4.98, 28.74], [-3.96, 1.68, 27.68], [-4.37, 4.84, 27.71], [-6.32, 4.96, 26.43], [-2.05, 1.6, 26.42], [-4.9, 1.61, 26.47], [-3.48, 4.96, 26.47], [-5.87, 0.44, 26.62], [-2.49, 6.12, 26.63], [-5.82, 2.82, 26.4], [-2.56, 3.74, 26.31], [-4.35, 5.15, 25.26], [-4.07, 1.51, 25.2]], "relaxed_positions_A": [[-7.67, 0.0, 6.61], [-5.75, 1.11, 7.42], [-7.67, 2.22, 8.21], [-5.76, 1.11, 9.75], [-7.68, 2.21, 10.54], [-7.67, 6.64, 11.33], [-7.67, 2.22, 12.9], [-7.67, 0.0, 13.68], [-5.76, 1.11, 14.46], [-7.67, 0.0, 16.03], [-5.76, 1.11, 16.81], [-7.67, 2.22, 17.6], [-5.8, 1.09, 19.17], [-7.7, 2.24, 20.0], [-7.65, 6.52, 20.84], [-7.65, 3.06, 22.17], [-7.81, 6.47, 23.09], [-7.28, 1.66, 24.37], [-9.59, 3.33, 6.61], [-7.67, 4.43, 7.42], [-9.59, 5.54, 8.21], [-7.67, 4.43, 9.75], [-9.6, 5.54, 10.54], [-9.59, 3.32, 11.33], [-9.59, 5.54, 12.9], [-9.59, 3.32, 13.68], [-7.67, 4.43, 14.46], [-9.59, 3.32, 16.03], [-7.67, 4.43, 16.81], [-9.59, 5.54, 17.6], [-7.65, 4.42, 19.17], [-9.6, 5.52, 19.97], [-9.67, 3.32, 20.64], [-9.76, 5.27, 22.46], [-9.59, 3.19, 23.22], [-6.88, 4.7, 24.22], [-3.83, 0.0, 6.61], [-1.92, 1.11, 7.42], [-3.83, 2.22, 8.21], [-1.92, 1.11, 9.75], [-3.84, 2.21, 10.54], [-3.84, 6.64, 11.33], [-3.84, 2.22, 12.9], [-3.84, 0.0, 13.68], [-1.92, 1.11, 14.46], [-3.84, 0.0, 16.03], [-1.92, 1.11, 16.81], [-3.84, 2.22, 17.6], [-1.91, 1.12, 19.16], [-3.84, 2.18, 19.94], [-3.87, 6.6, 20.68], [-3.62, 2.01, 22.32], [-3.71, 6.6, 23.23], [-1.67, 1.33, 24.18], [-5.75, 3.33, 6.61], [-3.84, 4.43, 7.42], [-5.75, 5.54, 8.21], [-3.84, 4.43, 9.75], [-5.76, 5.54, 10.54], [-5.76, 3.32, 11.33], [-5.76, 5.54, 12.9], [-5.76, 3.32, 13.68], [-3.84, 4.43, 14.46], [-5.76, 3.32, 16.03], [-3.84, 4.43, 16.81], [-5.76, 5.54, 17.6], [-3.83, 4.42, 19.12], [-5.72, 5.51, 19.91], [-5.65, 3.3, 20.74], [-5.76, 0.54, 22.65], [-5.68, 2.88, 23.1], [-4.15, 4.49, 22.69], [-11.51, 0.0, 6.61], [-9.59, 1.11, 7.42], [-11.51, 2.22, 8.21], [-9.59, 1.11, 9.75], [-0.0, 2.21, 10.54], [-11.51, 6.64, 11.33], [-11.51, 2.22, 12.9], [0.0, 0.0, 13.68], [-9.59, 1.11, 14.46], [0.0, 0.0, 16.03], [-9.59, 1.11, 16.81], [-11.51, 2.22, 17.6], [-9.55, 1.08, 19.17], [-11.5, 2.25, 19.94], [-11.47, 0.08, 20.75], [-0.13, 2.5, 22.44], [-11.48, 0.13, 23.04], [-9.5, 1.1, 22.56], [-1.91, 3.33, 6.61], [-11.51, 4.43, 7.42], [-1.91, 5.54, 8.21], [-11.51, 4.43, 9.75], [-1.92, 5.54, 10.54], [-1.92, 3.32, 11.33], [-1.92, 5.54, 12.9], [-1.92, 3.32, 13.68], [-11.51, 4.43, 14.46], [-1.92, 3.32, 16.03], [-11.51, 4.43, 16.81], [-1.92, 5.54, 17.6], [-0.02, 4.48, 19.15], [-1.94, 5.58, 19.9], [-1.94, 3.38, 20.68], [-1.84, 5.76, 22.19], [-2.08, 3.5, 22.92], [-1.01, 4.95, 24.32], [-1.02, 4.94, 45.21], [-1.59, 1.61, 45.21], [-9.18, 1.62, 43.91], [-10.7, 4.94, 43.92], [-7.75, 4.94, 44.07], [-0.62, 1.62, 44.07], [-8.74, 3.76, 44.09], [-11.14, 2.79, 44.09], [-8.74, 6.11, 44.08], [-11.14, 0.44, 44.08], [-1.44, 1.62, 42.75], [-1.17, 4.93, 42.75], [-9.72, 1.62, 41.7], [-10.16, 4.93, 41.7], [-0.61, 4.94, 40.49], [-7.75, 1.62, 40.49], [-10.62, 1.62, 40.47], [-9.25, 4.94, 40.47], [-0.05, 0.42, 40.48], [-8.31, 6.13, 40.48], [-0.05, 2.81, 40.46], [-8.31, 3.74, 40.47], [-10.15, 4.94, 39.25], [-9.72, 1.61, 39.25], [-1.09, 4.94, 38.19], [-1.52, 1.61, 38.2], [-9.23, 1.62, 36.97], [-10.64, 4.94, 36.97], [-7.75, 4.94, 36.97], [-0.61, 1.61, 36.97], [-8.7, 3.75, 36.97], [-11.18, 2.81, 36.97], [-8.7, 6.13, 36.96], [-11.18, 0.42, 36.96], [-1.52, 1.62, 35.74], [-1.09, 4.94, 35.74], [-9.72, 1.62, 34.69], [-10.15, 4.93, 34.69], [-0.6, 4.94, 33.46], [-7.77, 1.62, 33.46], [-10.63, 1.62, 33.46], [-9.25, 4.94, 33.46], [-0.06, 0.42, 33.47], [-8.3, 6.13, 33.47], [-0.06, 2.81, 33.46], [-8.3, 3.75, 33.46], [-10.15, 4.94, 32.24], [-9.72, 1.61, 32.24], [-1.09, 4.94, 31.18], [-1.52, 1.61, 31.19], [-9.24, 1.62, 29.97], [-10.64, 4.94, 29.96], [-7.74, 4.95, 29.95], [-0.62, 1.61, 29.95], [-8.69, 3.75, 29.93], [-11.18, 2.8, 29.94], [-8.7, 6.14, 29.97], [-11.18, 0.42, 29.96], [-1.52, 1.59, 28.72], [-1.08, 4.9, 28.73], [-9.78, 1.53, 27.68], [-10.12, 5.06, 27.66], [-0.56, 4.92, 26.47], [-7.81, 1.63, 26.5], [-10.66, 1.62, 26.43], [-9.23, 4.93, 26.42], [-0.07, 0.42, 26.26], [-8.3, 6.13, 26.22], [-0.13, 2.78, 26.54], [-8.26, 3.77, 26.6], [-10.1, 4.76, 25.19], [-9.77, 1.76, 25.2], [-6.77, 4.94, 45.21], [-7.35, 1.61, 45.21], [-3.42, 1.62, 43.91], [-4.94, 4.94, 43.92], [-1.99, 4.94, 44.07], [-6.37, 1.62, 44.07], [-2.98, 3.76, 44.09], [-5.38, 2.79, 44.09], [-2.98, 6.11, 44.08], [-5.38, 0.44, 44.08], [-7.19, 1.62, 42.75], [-6.93, 4.93, 42.75], [-3.96, 1.62, 41.7], [-4.4, 4.93, 41.7], [-6.37, 4.94, 40.49], [-2.0, 1.62, 40.49], [-4.87, 1.62, 40.47], [-3.5, 4.94, 40.47], [-5.81, 0.42, 40.48], [-2.55, 6.13, 40.48], [-5.81, 2.81, 40.46], [-2.55, 3.74, 40.47], [-4.39, 4.94, 39.25], [-3.97, 1.61, 39.25], [-6.85, 4.94, 38.19], [-7.27, 1.61, 38.2], [-3.47, 1.62, 36.97], [-4.89, 4.94, 36.97], [-1.99, 4.94, 36.97], [-6.37, 1.61, 36.97], [-2.94, 3.75, 36.97], [-5.42, 2.81, 36.97], [-2.94, 6.13, 36.96], [-5.42, 0.42, 36.96], [-7.27, 1.62, 35.74], [-6.85, 4.94, 35.74], [-3.97, 1.62, 34.69], [-4.39, 4.93, 34.69], [-6.35, 4.94, 33.46], [-2.01, 1.62, 33.46], [-4.87, 1.62, 33.46], [-3.49, 4.94, 33.46], [-5.82, 0.42, 33.47], [-2.54, 6.13, 33.47], [-5.82, 2.81, 33.46], [-2.54, 3.75, 33.46], [-4.39, 4.94, 32.24], [-3.97, 1.61, 32.24], [-6.85, 4.94, 31.18], [-7.27, 1.61, 31.19], [-3.48, 1.61, 29.95], [-4.88, 4.94, 29.95], [-1.99, 4.93, 29.95], [-6.37, 1.62, 29.96], [-2.94, 3.74, 29.97], [-5.43, 2.81, 29.95], [-2.94, 6.12, 29.94], [-5.42, 0.43, 29.94], [-7.29, 1.63, 28.74], [-6.84, 4.98, 28.72], [-3.97, 1.67, 27.65], [-4.37, 4.84, 27.68], [-6.32, 4.95, 26.42], [-2.05, 1.59, 26.4], [-4.9, 1.61, 26.44], [-3.48, 4.95, 26.45], [-5.87, 0.44, 26.59], [-2.5, 6.11, 26.59], [-5.83, 2.82, 26.37], [-2.56, 3.74, 26.28], [-4.36, 5.13, 25.22], [-4.07, 1.52, 25.17]], "largest_force_eV_per_A": 0.074}, "notes_on_the_results": {"warnings": ["In the slab of YPO₄, the elements' potentials have shifted from the bulk's by amounts that differ by 0.69 eV, and their mean places its edges.", "The joined cell has rearranged, moving an atom of F in CaF₂ by 1.7 Å, and another search could end elsewhere."]}, "run_times": ["structure search with the learned potential PET-MAD and D3 (252 atoms): 1,367 s on 16 vCPUs (AMD EPYC).", "r²SCAN+rVV10 potentials and edges of a bulk crystal in our DFT code, 2 runs (3 to 12 atoms): 9 to 15 s each on 16 vCPUs (Intel Xeon).", "HSE06 band edges of a bulk crystal in our DFT code, 2 runs (3 to 12 atoms): 5 to 9 s each on 16 vCPUs (AMD EPYC, Intel Xeon).", "r²SCAN+rVV10 relaxation of a slab in our DFT code, 3 runs (108 to 252 atoms): 123 to 1,472 s each on 16 vCPUs (AMD EPYC, Intel Xeon).", "r²SCAN+rVV10 single point of a slab in our DFT code, 3 runs (108 to 252 atoms): 50 to 547 s each on 16 vCPUs (AMD EPYC, Intel Xeon)."]}